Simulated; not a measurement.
{"series": "Single impacts of Ar at 80 eV on graphite(0001), along the normal", "what_changes": "the aim", "about": "These values are gathered from the members' own records, and the series may have further members that aren't given here. A pair of members is compared in the methods that have both. The methods disagree on it if two put it in opposite orders, each by more than any stated margin, and it's otherwise too close to tell if one is within that margin. Signs are counted likewise. A percentage is null where the mean size is within the margin. Agreement between methods doesn't show that they're right.", "quantities": [{"quantity": "the share of its energy that the projectile takes away, in %", "methods_and_checks": ["Each value is from one trajectory of a neutral atom into a slab at rest, by Born–Oppenheimer dynamics in VASP in the functional that is named. In r²SCAN this method passed our check against measured scattering and trapping of noble gases on graphite, which doesn't test damage or sputtering. The periodic cells are small, which can change what leaves and the damage. Such cells were tested against much larger ones with Ar, on a learned potential. Where either cell lost an atom off its top, both lost as many in about 70%. The counts of broken bonds differed by 28% of their mean. Bonds are judged by distance."], "members": [{"member": "a point 0.1 Å from the highest C atom", "note": "In r²SCAN: The Ar passes the top sheet, and is trapped between sheets. Knocked out through the back: C. At the end, and unrelaxed, bonds that are over 1.5 times their length: 3. Atoms of the top sheet that lie over 2 Å beneath it: 1. No relaxed damage is given, since in so small a cell a trapped atom can lift the whole sheet. Its own record lists a doubt.", "r²SCAN": 0.0}, {"member": "a point 0.1 Å from the middle of the widest gap between the top atoms", "note": "In r²SCAN: The Ar passes the top sheet, and is trapped between sheets. Nothing leaves within 701 fs. At the end, and unrelaxed, bonds that are over 1.5 times their length: none. Atoms of the top sheet that lie over 2 Å beneath it: none. No relaxed damage is given, since in so small a cell a trapped atom can lift the whole sheet. Its own record lists a doubt.", "r²SCAN": 0.0}, {"member": "point 1 of an evenly scattered sequence", "note": "In r²SCAN: The Ar passes the top sheet, and is trapped between sheets. Nothing leaves within 701 fs. At the end, and unrelaxed, bonds that are over 1.5 times their length: 4. Atoms of the top sheet that lie over 2 Å beneath it: 2. No relaxed damage is given, since in so small a cell a trapped atom can lift the whole sheet. Its own record lists a doubt.", "r²SCAN": 0.0}, {"member": "point 2 of an evenly scattered sequence", "note": "In r²SCAN: The Ar passes the top sheet, and is trapped between sheets. Nothing leaves within 700 fs. At the end, and unrelaxed, bonds that are over 1.5 times their length: 3. Atoms of the top sheet that lie over 2 Å beneath it: 1. No relaxed damage is given, since in so small a cell a trapped atom can lift the whole sheet. Its own record lists a doubt.", "r²SCAN": 0.0}]}, {"quantity": "the projectile's greatest depth beneath the host's highest atom, in Å", "methods_and_checks": ["Each value is from one trajectory of a neutral atom into a slab at rest, by Born–Oppenheimer dynamics in VASP in the functional that is named. In r²SCAN this method passed our check against measured scattering and trapping of noble gases on graphite, which doesn't test damage or sputtering."], "members": [{"member": "a point 0.1 Å from the highest C atom", "note": "Its own record lists a doubt.", "r²SCAN": 2.82}, {"member": "a point 0.1 Å from the middle of the widest gap between the top atoms", "note": "Its own record lists a doubt.", "r²SCAN": 2.5}, {"member": "point 1 of an evenly scattered sequence", "note": "Its own record lists a doubt.", "r²SCAN": 2.68}, {"member": "point 2 of an evenly scattered sequence", "note": "Its own record lists a doubt.", "r²SCAN": 2.36}]}, {"quantity": "the greatest kinetic energy of any of the slab's atoms, in eV", "methods_and_checks": ["Each value is from one trajectory of a neutral atom into a slab at rest, by Born–Oppenheimer dynamics in VASP in the functional that is named. In r²SCAN this method passed our check against measured scattering and trapping of noble gases on graphite, which doesn't test damage or sputtering."], "members": [{"member": "a point 0.1 Å from the highest C atom", "note": "Its own record lists a doubt.", "r²SCAN": 37.29}, {"member": "a point 0.1 Å from the middle of the widest gap between the top atoms", "note": "Its own record lists a doubt.", "r²SCAN": 6.55}, {"member": "point 1 of an evenly scattered sequence", "note": "Its own record lists a doubt.", "r²SCAN": 15.38}, {"member": "point 2 of an evenly scattered sequence", "note": "Its own record lists a doubt.", "r²SCAN": 37.17}]}, {"quantity": "the potential energy at the step with the greatest force on the projectile, in eV", "methods_and_checks": ["Single points in VASP on structures from one r²SCAN trajectory for each member, counted from the slab at rest and the projectile far away. All the methods share those structures, and what an impact leaves is partly chance, so their agreement doesn't make a jump between members a trend. No such energy has been checked against a measurement."], "members": [{"member": "a point 0.1 Å from the highest C atom", "note": "Its own record lists a doubt.", "r²SCAN": 32.02, "r²SCAN+rVV10": 31.84, "PBEsol": 30.61, "RPBE": 32.37}, {"member": "a point 0.1 Å from the middle of the widest gap between the top atoms", "note": "Its own record lists a doubt.", "r²SCAN": 28.44, "r²SCAN+rVV10": 28.25, "PBEsol": 26.57, "RPBE": 28.3}, {"member": "point 1 of an evenly scattered sequence", "note": "Its own record lists a doubt.", "r²SCAN": 31.51, "r²SCAN+rVV10": 31.31, "PBEsol": 30.01, "RPBE": 31.87}, {"member": "point 2 of an evenly scattered sequence", "note": "Its own record lists a doubt.", "r²SCAN": 32.0, "r²SCAN+rVV10": 31.82, "PBEsol": 30.59, "RPBE": 32.35}], "agreement": {"margin": 0.2, "all methods": {"on_each_member's_sign": {"agree": 4, "disagree": 0}, "on_each_pair's_order": {"agree": 5, "disagree": 0, "too_close_to_tell": 1}}, "r²SCAN+rVV10 against r²SCAN": {"on_each_member's_sign": {"agree": 4, "disagree": 0}, "on_each_pair's_order": {"agree": 5, "disagree": 0, "too_close_to_tell": 1}, "mean_difference": -0.188, "mean_absolute_difference_as_percent_of_the_mean_size": 0.6, "mean_absolute_difference_in_changes_between_members_as_percent_of_their_mean_size": 0.6}, "PBEsol against r²SCAN": {"on_each_member's_sign": {"agree": 4, "disagree": 0}, "on_each_pair's_order": {"agree": 5, "disagree": 0, "too_close_to_tell": 1}, "mean_difference": -1.55, "mean_absolute_difference_as_percent_of_the_mean_size": 5.0, "mean_absolute_difference_in_changes_between_members_as_percent_of_their_mean_size": 13.1}, "RPBE against r²SCAN": {"on_each_member's_sign": {"agree": 4, "disagree": 0}, "on_each_pair's_order": {"agree": 5, "disagree": 0, "too_close_to_tell": 1}, "mean_difference": 0.23, "mean_absolute_difference_as_percent_of_the_mean_size": 1.0, "mean_absolute_difference_in_changes_between_members_as_percent_of_their_mean_size": 13.4}}}]}